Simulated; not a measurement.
{"formula": "Ti12SnBi3", "space_group": "Pmmm", "property": "a calculation that gave no result", "of": {"calculation": "magnetocrystalline anisotropy", "settings": {"functional": "r2SCAN", "self-consistent": false}}, "method": {"name": "magnetocrystalline anisotropy, for the crystal as relaxed in r²SCAN", "program": "dft"}, "notes": ["The remaining notes are on the crystal's structure and ground state.", "r²SCAN can give a metal moments that are too large, or that the real one lacks, and can choose the wrong order."], "structure": {"cell": {"a": 5.302, "b": 5.303, "c": 10.594}, "sites": [["Ti", "2m", 0, 0.2552, 0], ["Ti", "2n", 0, 0.2488, 0.5], ["Ti", "2s", 0.5, 0, 0.1233], ["Ti", "2s", 0.5, 0, 0.3751], ["Ti", "4x", 0.2529, 0.5, 0.2474], ["Sn", "1f", 0.5, 0.5, 0], ["Bi", "1h", 0.5, 0.5, 0.5], ["Bi", "2q", 0, 0, 0.2498]], "relaxed_in": "r²SCAN", "starting_structure": "a guess, made by putting other elements into another crystal's structure, and relaxing or resizing it with learned potentials"}, "ground_state": {"method": "r²SCAN", "program": "dft", "energy_above_hull_meV_per_atom": 4, "magnetic_order": "ferromagnetic"}, "notes_on_the_results": {"notes": ["The anisotropy is not settled, since the spins' response to spin–orbit coupling could not be solved."]}, "run_times": {"this_calculation": ["r²SCAN single point with force-theorem magnetic anisotropy, stopped by an error (16 atoms, 128 k-points, spin-polarised): 1.7 min on 16 vCPUs (AMD EPYC)."]}}